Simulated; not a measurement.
{"material": "F-43m CdSe(100) on Fm-3m NiO(100)", "family": "junctions of semiconductors and insulators", "design": {"substrate": "NiO", "film": "CdSe F-43m", "fit": 1}, "method": "One abrupt interface between two stoichiometric slabs in vacuum, at 0 K, with the film strained to the substrate. Indices are on the axes of each space group's standard setting. Each crystal was relaxed beforehand in r²SCAN+rVV10 in VASP. The learned potential PET-MAD ranked its faces and endings, and with D3 chose the arrangement, and but for magnetic metals and some other magnets set the film's thinning and inner displacements and each slab's far face, which DFT holds as they are. r²SCAN+rVV10 in our DFT code (PAW, 480 eV, dipole correction) relaxed up to 6 Å on each side of the interface, and the same atoms of each slab alone, for up to three pairs of endings. The values are those of the pair with the highest work of separation less the cost of its two cuts, which is the potential's less what the bare slabs gain in DFT. Band edges are those of the unstrained bulk crystals in HSE06, plus any spin–orbit shift from r²SCAN in VASP, lined up by the atoms' potentials in each slab's middle, and followed to the interface along any field there.", "check_against_measurements": {"summary": "The valence offsets were compared with published measurements on 103 pairs, whatever face was measured, and the conduction offsets on 40, many of them derived from measured gaps. They were 0.91 and 0.93 eV off (root mean square). Half of the valence offsets were within 0.38 eV, but 19 missed by over 1 eV, and the worst by 3.9 eV. Sorted afterwards, those with a face that is said to be made neutral by a partly filled plane, or with a warning of a field, did no better than predicting no change, and those with a gap of over 6 eV were about 1.2 eV off. The work and the dipole are unchecked. About a fifth of the library was added after this comparison: most of its magnets, ordered alloys and semimetals, every crystal of over 24 atoms, and those with Pr, Nd or a noble gas.", "properties": {"valence offset": {"bar": "missed, with a mean error in a change of 0.92 eV, against a bar of 0.35 and 1.76 for predicting no change", "least_change_taken_as_resolved": "0.95 eV"}, "conduction offset": {"bar": "missed, with a mean error in a change of 0.70 eV, against a bar of 0.35 and 1.42 for predicting no change", "least_change_taken_as_resolved": "0.95 eV"}}}, "known_limit": "Our DFT code often warns that a k-mesh, which is shifted off Γ, lacks the crystal's symmetry. For 107 bulk crystals with that warning, the HSE06 gaps were within 0.1 eV of VASP's. Its effect on the slabs is untested.", "warnings": ["HSE06 can miss a magnet's gap by over 1 eV. It makes those of iron(III)'s and chromium(III)'s oxides too wide, and those of manganese(II)'s compounds too narrow.", "Nothing tests how far the two crystals would react in time, or whether this interface could be grown. Other faces, endings or oxygen contents can give very different values."], "caution": "Some of these results are doubtful; see the notes after them.", "substrate": {"formula": "NiO", "space_group": "Fm-3m", "lattice_lengths_A": [4.149, 4.149, 4.149], "face": "(100)", "cells_in_the_ending": 1, "outer_planes_before_relaxing": "Ni₂O₂, Ni₂O₂ at 2.1 Å", "on_the_relaxed_bare_face": "each element's outermost atom lies at a depth of 0.0 Å for O and 0.0 Å for Ni", "space_group_note": "The group is that without the spins. The cell was relaxed in a magnetic order of lower symmetry.", "hse06_gap_eV": 4.63, "r2scan_rvv10_gap_without_spin_orbit_coupling_eV": 2.4, "spin_orbit_coupling_included": false, "bare_ionisation_energy_eV": 6.06, "bare_electron_affinity_eV": 1.43}, "film": {"formula": "CdSe", "space_group": "F-43m", "lattice_lengths_A": [6.111, 6.111, 6.111], "face": "(100)", "cells_in_the_ending": 2, "outer_planes_before_relaxing": "Cd, Se₂ at 1.5 Å", "on_the_relaxed_bare_face": "each element's outermost atom lies at a depth of 0.0 Å for Cd and 0.2 Å for Se", "note": "The lattice lengths are the unstrained crystal's, and the bare levels the strained film's.", "hse06_gap_eV": 1.39, "r2scan_rvv10_gap_without_spin_orbit_coupling_eV": 1.01, "spin_orbit_coupling_included": true, "bare_ionisation_energy_eV": 5.68, "bare_electron_affinity_eV": 4.29}, "fit": "2 cells of CdSe(100) on 2 of NiO(100), with [001] along [01-1], in 34.4 Å² and 104 atoms; the film is strained by −3.9% and −4.1% in the plane and +5.6% along its normal", "values": {"valence_offset_eV": 0.57, "conduction_offset_eV": -2.67, "work_of_separation_J_per_m2": 0.84, "shortest_distance_across_A": 2.31, "interface_dipole_eV": 0.18, "alignment": "straddling (type I), with the lower conduction edge in CdSe and the higher valence edge in CdSe"}, "standard_errors": {}, "definitions": {"valence_offset_eV": "The film's valence edge less the substrate's.", "conduction_offset_eV": "The film's conduction edge less the substrate's.", "work_of_separation_J_per_m2": "The energy to part the interface into two relaxed slabs, with the film still strained.", "shortest_distance_across_A": "The shortest distance between an atom of the substrate and one of the film.", "interface_dipole_eV": "How far joining raises the film's levels against the substrate's, from where a common vacuum level puts them."}, "search": ["the learned potential PET-MAD, with D3's dispersion, relaxed 32 placings of 2 pairs of endings, and has a work of separation of 0.75 J/m² for this one", "NiO ends, before relaxing and in one cell of its face, in Ni₂O₂, Ni₂O₂ at 2.1 Å", "CdSe(100) is made neutral by a partly filled outer plane, and ends, before relaxing and in 2 cells of its face, in Cd, Se₂ at 1.5 Å", "the potential has no spin, and was given Mg in place of Ni"], "other_endings": ["in the same DFT with CdSe ending in Se, Cd₂ at 1.5 Å, which ranks 0.78 J/m² behind: valence offset −0.69 eV, conduction offset −3.92 eV, dipole +0.35 eV and work of separation 0.36 J/m², with a bare ionisation energy of 7.10 eV for CdSe and Se–Ni nearest across (its joined cell's furthest atom, of Se, moved 0.54 Å; less sure, for charge in r²SCAN's own bands)"], "bonding": "shortest distance across 2.31 Å (Cd–O, the film's atom first); contacts within 1.17 times their covalent radii and 0.7 Å of both atoms' shortest: Cd–O 2.9 per nm² at 2.31 Å, Se–Ni 5.8 per nm² at 2.82 Å", "magnetism": ["bulk NiO is antiferromagnetic, with 1.6 µB on Ni, which came lowest from 3 collinear starts in VASP's r²SCAN before it was relaxed, by 170 meV for each magnetic atom; longer and non-collinear orders weren't tried, and the real crystal's may differ", "in our DFT code's spheres, which differ from VASP's, its magnetic atoms nearest the interface have 1.5 to 1.6 µB on Ni, against 1.6 µB on Ni at the bare face; inside the slab they have 1.6 µB on Ni", "NiO's cells are counted as magnetic ones, and its slab's moments needn't cancel", "with spins started as in the bulk, the joined cell has 0.0 µB, and its parts 0.0"], "moments_of_the_structures_atoms_bohr_magnetons": [1.56, 0.06, -1.56, -0.06, 1.58, -0.03, -1.58, 0.03, 1.56, -0.0, -1.56, 0.0, 1.57, -0.0, -1.57, 0.0, 1.57, -0.0, -1.57, 0.0, 1.57, 0.0, -1.57, -0.0, 1.57, -0.01, -1.56, 0.01, 1.56, 0.05, -1.56, -0.01, 1.53, -0.06, -1.56, 0.06, 1.56, 0.06, -1.56, -0.06, 1.58, -0.03, -1.58, 0.03, 1.56, -0.0, -1.56, 0.0, 1.57, -0.0, -1.57, 0.0, 1.57, 0.0, -1.57, 0.0, 1.57, 0.0, -1.57, -0.0, 1.56, -0.01, -1.57, -0.0, 1.56, 0.02, -1.57, -0.04, 1.56, -0.04, -1.53, 0.06, 0.0, -0.0, -0.0, 0.0, -0.0, 0.0, -0.0, 0.0, -0.0, 0.0, -0.0, -0.0, 0.0, 0.0, -0.0, 0.0, 0.0, 0.0, 0.0, -0.0, 0.0, 0.0, -0.0, 0.0, -0.0, 0.0, -0.0, -0.0, 0.0, 0.02, -0.02, -0.0], "structure": {"cell_A": [[0.0, 5.862, 0.0], [-5.873, 0.0, 0.0], [0.0, 0.0, 56.0]], "symbols": "Ni O Ni O Ni O Ni O Ni O Ni O Ni O Ni O Ni O Ni O Ni O Ni O Ni O Ni O Ni O Ni O Ni O Ni O Ni O Ni O Ni O Ni O Ni O Ni O Ni O Ni O Ni O Ni O Ni O Ni O Ni O Ni O Ni O Ni O Ni O Ni O Cd Se Se Cd Cd Se Se Cd Cd Se Se Cd Cd Se Se Cd Cd Se Se Cd Cd Se Se Cd Cd Se Se Cd Cd Se Se Cd", "substrate_atoms": 72, "positions_from_the_learned_potential_A": [[-2.94, 5.84, 6.73], [-1.47, 1.44, 6.72], [-2.94, 2.91, 6.74], [-1.47, 4.37, 6.72], [-1.47, 1.44, 8.83], [-2.94, 2.91, 8.85], [-1.47, 4.37, 8.83], [-2.94, 5.84, 8.85], [-2.94, 2.91, 10.94], [-1.47, 4.37, 10.95], [-2.94, 5.84, 10.94], [-1.47, 1.44, 10.95], [-1.47, 4.37, 13.05], [-2.94, 5.84, 13.05], [-1.47, 1.44, 13.05], [-2.94, 2.91, 13.05], [-2.94, 5.84, 15.12], [-1.47, 1.45, 15.12], [-2.94, 2.91, 15.12], [-1.47, 4.38, 15.12], [-1.47, 1.45, 17.2], [-2.94, 2.92, 17.2], [-1.47, 4.38, 17.2], [-2.94, 5.85, 17.2], [-2.94, 2.91, 19.31], [-1.47, 4.38, 19.29], [-2.94, 5.85, 19.31], [-1.47, 1.45, 19.28], [-1.47, 4.38, 21.4], [-2.94, 5.86, 21.38], [-1.47, 1.45, 21.42], [-2.94, 2.91, 21.39], [-2.91, 5.82, 23.47], [-1.46, 1.45, 23.48], [-2.91, 2.94, 23.59], [-1.46, 4.38, 23.43], [-0.0, 5.84, 6.73], [-4.41, 1.44, 6.72], [-0.0, 2.91, 6.74], [-4.41, 4.37, 6.72], [-4.41, 1.44, 8.83], [-0.0, 2.91, 8.85], [-4.41, 4.37, 8.83], [-0.0, 5.84, 8.85], [-0.0, 2.91, 10.94], [-4.41, 4.37, 10.95], [-0.0, 5.84, 10.94], [-4.41, 1.44, 10.95], [-4.4, 4.37, 13.05], [-5.87, 5.84, 13.05], [-4.4, 1.44, 13.05], [-5.87, 2.91, 13.05], [-5.87, 5.84, 15.12], [-4.4, 1.45, 15.12], [-5.87, 2.91, 15.12], [-4.4, 4.38, 15.12], [-4.4, 1.45, 17.2], [-5.87, 2.92, 17.2], [-4.4, 4.38, 17.2], [-5.87, 5.85, 17.2], [-5.87, 2.91, 19.31], [-4.4, 4.38, 19.28], [-5.87, 5.85, 19.31], [-4.4, 1.45, 19.28], [-4.4, 4.38, 21.42], [-5.86, 5.86, 21.38], [-4.4, 1.45, 21.41], [-5.86, 2.91, 21.38], [-0.02, 5.82, 23.59], [-4.4, 1.45, 23.63], [-0.02, 2.94, 23.47], [-4.4, 4.38, 23.48], [-1.47, 4.39, 49.28], [-3.19, 0.25, 49.1], [-5.62, 2.67, 49.11], [-4.4, 4.39, 47.46], [-1.46, 1.46, 47.46], [-0.01, 5.84, 45.83], [-2.93, 2.93, 45.83], [-1.46, 4.39, 44.23], [-4.4, 1.45, 44.23], [-2.93, 5.85, 42.62], [-5.87, 2.92, 42.62], [-4.4, 4.39, 41.0], [-1.46, 1.45, 41.0], [-5.87, 5.85, 39.39], [-2.93, 2.92, 39.39], [-1.46, 4.39, 37.78], [-4.4, 1.45, 37.78], [-2.93, 5.85, 36.16], [-5.87, 2.92, 36.16], [-4.4, 4.39, 34.55], [-1.46, 1.45, 34.55], [-5.87, 5.85, 32.94], [-2.93, 2.92, 32.94], [-1.46, 4.39, 31.33], [-4.4, 1.45, 31.33], [-2.95, 5.86, 29.7], [-5.86, 2.9, 29.7], [-4.4, 4.38, 28.12], [-1.47, 1.45, 28.11], [-0.26, 5.59, 26.47], [-2.68, 3.18, 26.47], [-4.4, 1.45, 26.08]], "relaxed_positions_A": [[-2.94, 5.84, 6.73], [-1.47, 1.44, 6.72], [-2.94, 2.91, 6.74], [-1.47, 4.37, 6.72], [-1.47, 1.44, 8.83], [-2.94, 2.91, 8.85], [-1.47, 4.37, 8.83], [-2.94, 5.84, 8.85], [-2.94, 2.91, 10.94], [-1.47, 4.37, 10.95], [-2.94, 5.84, 10.94], [-1.47, 1.44, 10.95], [-1.47, 4.37, 13.05], [-2.94, 5.84, 13.05], [-1.47, 1.44, 13.05], [-2.94, 2.91, 13.05], [-2.94, 5.84, 15.12], [-1.47, 1.45, 15.12], [-2.94, 2.91, 15.12], [-1.47, 4.38, 15.12], [-1.47, 1.45, 17.2], [-2.94, 2.92, 17.2], [-1.47, 4.38, 17.2], [-2.94, 5.85, 17.2], [-2.94, 2.92, 19.29], [-1.47, 4.38, 19.28], [-2.94, 5.85, 19.28], [-1.47, 1.45, 19.28], [-1.47, 4.39, 21.35], [-2.94, 5.86, 21.36], [-1.47, 1.46, 21.38], [-2.94, 2.91, 21.38], [-2.91, 5.84, 23.4], [-1.47, 1.46, 23.41], [-2.9, 2.96, 23.51], [-1.47, 4.39, 23.35], [-0.0, 5.84, 6.73], [-4.41, 1.44, 6.72], [-0.0, 2.91, 6.74], [-4.41, 4.37, 6.72], [-4.41, 1.44, 8.83], [-0.0, 2.91, 8.85], [-4.41, 4.37, 8.83], [-0.0, 5.84, 8.85], [-0.0, 2.91, 10.94], [-4.41, 4.37, 10.95], [-0.0, 5.84, 10.94], [-4.41, 1.44, 10.95], [-4.4, 4.37, 13.05], [-5.87, 5.84, 13.05], [-4.4, 1.44, 13.05], [-5.87, 2.91, 13.05], [-5.87, 5.84, 15.12], [-4.4, 1.45, 15.12], [-5.87, 2.91, 15.12], [-4.4, 4.38, 15.12], [-4.4, 1.45, 17.2], [-5.87, 2.92, 17.2], [-4.4, 4.38, 17.2], [-5.87, 5.85, 17.2], [-5.87, 2.92, 19.28], [-4.4, 4.38, 19.28], [-5.87, 5.85, 19.29], [-4.4, 1.45, 19.29], [-4.4, 4.39, 21.38], [-5.86, 5.86, 21.38], [-4.4, 1.46, 21.39], [-5.86, 2.91, 21.36], [-0.03, 5.83, 23.51], [-4.4, 1.46, 23.51], [-0.02, 2.96, 23.4], [-4.4, 4.39, 23.41], [-1.47, 4.38, 49.15], [-3.19, 0.24, 48.98], [-5.63, 2.66, 48.98], [-4.41, 4.38, 47.34], [-1.47, 1.45, 47.33], [-0.01, 5.84, 45.71], [-2.93, 2.93, 45.71], [-1.47, 4.38, 44.1], [-4.41, 1.45, 44.1], [-2.94, 5.85, 42.49], [-5.87, 2.92, 42.49], [-4.41, 4.38, 40.88], [-1.47, 1.45, 40.88], [-5.87, 5.85, 39.26], [-2.94, 2.92, 39.26], [-1.47, 4.38, 37.65], [-4.41, 1.45, 37.65], [-2.94, 5.85, 36.04], [-5.87, 2.92, 36.04], [-4.41, 4.38, 34.43], [-1.47, 1.45, 34.43], [-5.87, 5.85, 32.81], [-2.94, 2.92, 32.81], [-1.47, 4.38, 31.2], [-4.41, 1.45, 31.2], [-2.95, 5.86, 29.59], [-5.87, 2.9, 29.59], [-4.41, 4.38, 27.96], [-1.47, 1.45, 27.95], [-0.26, 5.59, 26.31], [-2.68, 3.18, 26.32], [-4.41, 1.45, 25.82]], "largest_force_eV_per_A": 0.071}, "notes_on_the_results": {"warnings": ["CdSe's bare levels, and so the dipole, are those of its partly filled plane, and may be far from a real surface's. So may the line-up, where the crystals hardly bond.", "Alone, the slab of CdSe has rearranged, moving an atom of Cd by 1.4 Å, much as in the joined cell. Its bare levels are that slab's, and the work is measured against it."]}, "run_times": ["structure search with the learned potential PET-MAD and D3 (104 atoms): 246 s on 16 vCPUs (AMD EPYC).", "r²SCAN+rVV10 potentials and edges of a bulk crystal in our DFT code, 2 runs (2 to 4 atoms): 6 to 7 s each on 16 vCPUs (AMD EPYC, Intel Xeon).", "HSE06 band edges of a bulk crystal in our DFT code, 2 runs (2 to 4 atoms): 9 to 11 s each on 16 vCPUs (AMD EPYC, Intel Xeon).", "r²SCAN+rVV10 relaxation of a slab in our DFT code, 6 runs (32 to 104 atoms): 52 to 3,725 s each on 16 vCPUs (AMD EPYC, Intel Xeon).", "r²SCAN+rVV10 single point of a slab in our DFT code, 5 runs (32 to 104 atoms): 27 to 786 s each on 16 vCPUs (AMD EPYC, Intel Xeon)."]}